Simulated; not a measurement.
{"material": "Pm-3m LaPd₃(110) on F-43m ZnS(110)", "family": "metals on semiconductors and insulators", "design": {"substrate": "ZnS", "film": "LaPd3", "fit": 1}, "method": "One abrupt interface between two stoichiometric slabs in vacuum, at 0 K, with the film strained to the substrate. Indices are on the axes of each space group's standard setting. Each crystal was relaxed beforehand in r²SCAN+rVV10 in VASP. The learned potential PET-MAD ranked its faces and endings, and with D3 chose the arrangement, and but for magnetic metals and some other magnets set the film's thinning and inner displacements and each slab's far face, which DFT holds as they are. r²SCAN+rVV10 in our DFT code (PAW, 480 eV, dipole correction) relaxed up to 6 Å on each side of the interface, and the same atoms of each slab alone, for up to three pairs of endings. The values are those of the pair with the highest work of separation less the cost of its two cuts, which is the potential's less what the bare slabs gain in DFT. Band edges are those of the unstrained bulk crystals in HSE06, plus any spin–orbit shift from r²SCAN in VASP, lined up by the atoms' potentials in each slab's middle, and followed to the interface along any field there.", "check_against_measurements": {"summary": "The barriers were compared with published measurements on 249 pairs, whatever face was measured and with a pair's two barriers related by its measured gap, and were 0.45 eV off for electrons and 0.53 for holes (root mean square), with the largest misses on wide gaps. Their differences between two substrates under one metal beat predicting none, though for electrons only narrowly without the gaps of over 5 eV, but those between two metals on one substrate didn't: they were 0.44 eV off against 0.38, though 70% of those measured at 0.2 eV or more had the right sign. The works were compared with those of 62 pairs, mostly from liquid drops on ceramics or glass and then raised by 28% (the median by which the solid metals' calculated surface energies exceed their liquids' measured surface tensions), and were 0.76 J/m² too high on average, most of all on nitrides, SiC and diamond, and their differences were worse than predicting none (1.04 against 0.54 J/m²). The dipole is unchecked. Where two metals' barriers were calculated to differ by 0.65 eV or more, the measured difference was typically a third of that, so a ranking of metals is the calculation's, and may not hold in real contacts. The 25 electron barriers that were calculated at 0.6 eV or less, with 1.5 eV or more for holes, were 0.5 eV too low on average. About a fifth of the library was added after this comparison: most of its magnets, ordered alloys and semimetals, every crystal of over 24 atoms, and those with Pr, Nd or a noble gas. Eleven electron barriers with those metals, seven of them Cr's, were then 0.77 eV off, or 0.43 without Cr on BN, which was 2.2 eV too low. Three more were stopped unfinished.", "properties": {"electron barrier": {"bar": "missed, with an error in a change of substrate of 0.63 eV, against a bar of 0.40 and 1.31 for predicting no change", "least_change_taken_as_resolved": "0.65 eV"}, "hole barrier": {"bar": "missed, with an error in a change of substrate of 0.80 eV, against a bar of 0.40 and 1.71 for predicting no change", "least_change_taken_as_resolved": "0.8 eV"}}, "failed": {"a barrier's change between two metals on one substrate": "an error of 0.44 eV, against a bar of 0.40 and 0.38 for predicting no change", "work of separation": "an error in a change of 1.04 J/m², against a bar of 0.45 and 0.54 for predicting no change"}}, "known_limit": "Against measurements of liquid metals on crystals with a gap, this method's works of separation did worse than predicting no change. They are those of ideal, clean faces, and can be many times the measured ones, above all on diamond, SiC and nitrides. Our DFT code often warns that a k-mesh, which is shifted off Γ, lacks the crystal's symmetry. For 107 bulk crystals with that warning, the HSE06 gaps were within 0.1 eV of VASP's. Its effect on the slabs is untested.", "warnings": ["Nothing tests how far the two crystals would react in time, or whether this interface could be grown. Other faces, endings or oxygen contents can give very different values."], "caution": "Some of these results are doubtful; see the notes after them.", "substrate": {"formula": "ZnS", "space_group": "F-43m", "lattice_lengths_A": [5.37, 5.37, 5.37], "face": "(110)", "cells_in_the_ending": 1, "outer_planes_before_relaxing": "ZnS, ZnS at 1.9 Å", "on_the_relaxed_bare_face": "each element's outermost atom lies at a depth of 0.0 Å for S and 0.6 Å for Zn", "hse06_gap_eV": 3.4, "r2scan_rvv10_gap_without_spin_orbit_coupling_eV": 2.7, "spin_orbit_coupling_included": true, "bare_ionisation_energy_eV": 6.79, "bare_electron_affinity_eV": 3.39}, "film": {"formula": "LaPd3", "space_group": "Pm-3m", "lattice_lengths_A": [4.184, 4.184, 4.184], "face": "(110)", "cells_in_the_ending": 1, "outer_planes_before_relaxing": "Pd₂, LaPd at 1.5 Å, Pd₂ at 3.0 Å", "on_the_relaxed_bare_face": "each element's outermost atom lies at a depth of 0.0 Å for Pd and 1.0 Å for La", "note": "The lattice lengths are the unstrained crystal's, and the bare levels the strained film's.", "bare_work_function_eV": 4.16}, "fit": "3 cells of LaPd₃(110) on 4 of ZnS(110), with [1-11] along [1-10], in 81.6 Å² and 128 atoms; the film is strained by +4.8% and +4.8% in the plane and −3.2% along its normal", "values": {"electron_barrier_eV": 1.5, "hole_barrier_eV": 1.91, "work_of_separation_J_per_m2": 1.42, "shortest_distance_across_A": 2.34, "interface_dipole_eV": -0.73}, "standard_errors": {"work_of_separation_J_per_m2": 0.05, "electron_barrier_eV": 0.11, "hole_barrier_eV": 0.11, "interface_dipole_eV": 0.21, "shortest_distance_across_A": 0.03}, "definitions": {"electron_barrier_eV": "The substrate's conduction edge less the Fermi level.", "hole_barrier_eV": "The Fermi level less the substrate's valence edge.", "work_of_separation_J_per_m2": "The energy to part the interface into two relaxed slabs, with the film still strained.", "shortest_distance_across_A": "The shortest distance between an atom of the substrate and one of the film.", "interface_dipole_eV": "How far joining raises the film's levels against the substrate's, from where a common vacuum level puts them.", "standard_errors": "Rough allowances for tied endings, a field in a slab, charge in r²SCAN's bands or a semimetal's gap on the k-mesh. They aren't statistical, and leave out the method's own error."}, "search": ["the learned potential PET-MAD, with D3's dispersion, relaxed 32 placings of 3 pairs of endings, and has a work of separation of 1.49 J/m² for this one", "ZnS ends, before relaxing and in one cell of its face, in ZnS, ZnS at 1.9 Å", "LaPd₃ ends, before relaxing and in one cell of its face, in Pd₂, LaPd at 1.5 Å, Pd₂ at 3.0 Å"], "other_endings": ["in the same DFT with LaPd₃ ending in Pd, LaPd at 1.5 Å, Pd₂ at 3.0 Å (the cut goes through a plane of Pd₂, and leaves it partly filled, with Pd), which ranks 0.04 J/m² behind: electron barrier 1.28 eV, hole barrier 2.13 eV, dipole −1.15 eV and work of separation 1.32 J/m², with a bare work function of 3.52 eV for LaPd₃ and Pd–S nearest across (its joined cell's furthest atom, of Pd, moved 1.69 Å; less sure, for a rearranged joined cell, a rearranged bare slab and a slab that may have changed form)", "in the same DFT with LaPd₃ ending in LaPd, Pd₂ at 1.5 Å, LaPd at 3.0 Å, which ranks 0.09 J/m² behind: electron barrier 1.41 eV, hole barrier 1.99 eV, dipole −1.90 eV and work of separation 1.31 J/m², with a bare work function of 2.90 eV for LaPd₃ and Pd–Zn nearest across (its joined cell's furthest atom, of Zn, moved 3.20 Å; less sure, for a rearranged joined cell, a rearranged bare slab and the start of a reaction or of mixing)", "another pair of endings ties with the first, in this ranking or in the potential's alone, so its values could have come first"], "bonding": "shortest distance across 2.34 Å (Pd–S, the film's atom first); contacts within 1.17 times their covalent radii and 0.7 Å of both atoms' shortest: Pd–S 7.4 per nm² at 2.34–2.62 Å, Pd–Zn 14.7 per nm² at 2.48–2.97 Å, La–S 2.5 per nm² at 2.93–3.03 Å, La–Zn 1.2 per nm² at 3.17 Å", "structure": {"cell_A": [[7.595, 0.0, 0.0], [0.0, 10.741, 0.0], [0.0, 0.0, 43.2]], "symbols": "Zn S Zn S Zn S Zn S Zn S Zn S Zn S Zn S Zn S Zn S Zn S Zn S Zn S Zn S Zn S Zn S Zn S Zn S Zn S Zn S Zn S Zn S Zn S Zn S Zn S Zn S Zn S Zn S Zn S Zn S Zn S Zn S Zn S Zn S Zn S Zn S Zn S Zn S Zn S Zn S La Pd Pd Pd La Pd Pd Pd La Pd Pd Pd La Pd Pd Pd La Pd Pd Pd La Pd Pd Pd La Pd Pd Pd La Pd Pd Pd La Pd Pd Pd La Pd Pd Pd La Pd Pd Pd La Pd Pd Pd", "substrate_atoms": 80, "positions_from_the_learned_potential_A": [[1.9, 3.07, 7.84], [3.8, 4.12, 7.27], [0.0, 10.74, 9.21], [1.9, 1.34, 9.32], [1.9, 2.7, 11.22], [0.0, 4.05, 11.17], [3.8, 5.37, 13.09], [1.9, 1.34, 13.09], [1.9, 2.69, 14.99], [3.8, 4.03, 14.99], [0.0, 0.0, 16.89], [1.9, 1.34, 16.89], [1.9, 2.69, 18.79], [0.0, 4.03, 18.79], [0.01, 10.71, 20.69], [1.89, 1.34, 20.68], [1.9, 2.75, 22.5], [7.59, 4.05, 22.7], [0.15, 0.21, 24.22], [2.08, 1.43, 24.43], [1.9, 8.44, 7.84], [3.8, 9.49, 7.27], [0.0, 5.37, 9.21], [1.9, 6.71, 9.32], [1.9, 8.07, 11.22], [0.0, 9.42, 11.17], [3.8, 10.74, 13.09], [1.9, 6.71, 13.09], [1.9, 8.06, 14.99], [3.8, 9.4, 14.99], [0.0, 5.37, 16.89], [1.9, 6.71, 16.89], [1.9, 8.06, 18.79], [0.0, 9.4, 18.79], [7.59, 5.36, 20.72], [1.88, 6.71, 20.7], [1.93, 8.0, 22.62], [0.04, 9.35, 22.59], [7.1, 4.17, 25.04], [2.08, 7.0, 24.71], [5.69, 3.07, 7.84], [7.59, 4.12, 7.27], [3.8, 10.74, 9.21], [5.7, 1.34, 9.32], [5.7, 2.7, 11.22], [3.8, 4.05, 11.17], [0.0, 5.37, 13.09], [5.7, 1.34, 13.09], [5.7, 2.69, 14.99], [0.0, 4.03, 14.99], [3.8, 0.0, 16.89], [5.7, 1.34, 16.89], [5.7, 2.69, 18.79], [3.8, 4.03, 18.79], [3.78, 10.74, 20.67], [5.7, 1.3, 20.63], [5.72, 2.73, 22.42], [3.82, 4.06, 22.51], [3.89, 10.63, 24.5], [5.71, 1.28, 24.24], [5.69, 8.44, 7.84], [7.59, 9.49, 7.27], [3.8, 5.37, 9.21], [5.7, 6.71, 9.32], [5.7, 8.07, 11.22], [3.8, 9.42, 11.17], [0.0, 10.74, 13.09], [5.7, 6.71, 13.09], [5.7, 8.06, 14.99], [0.0, 9.4, 14.99], [3.8, 5.37, 16.89], [5.7, 6.71, 16.89], [5.7, 8.06, 18.79], [3.8, 9.4, 18.79], [3.81, 5.42, 20.63], [5.72, 6.74, 20.74], [5.7, 8.08, 22.65], [3.79, 9.38, 22.53], [3.85, 5.37, 24.39], [5.55, 7.16, 24.82], [7.03, 4.03, 35.93], [1.96, 2.23, 35.75], [1.9, 4.96, 34.61], [4.56, 3.08, 34.62], [1.96, 2.23, 33.06], [7.03, 4.02, 33.16], [4.5, 3.12, 31.67], [1.97, 4.92, 31.67], [7.04, 4.0, 30.26], [2.01, 2.22, 30.22], [2.09, 4.83, 28.93], [4.52, 3.11, 28.81], [1.97, 2.25, 27.25], [7.17, 4.14, 27.52], [4.62, 3.46, 26.03], [2.05, 4.98, 26.22], [1.97, 7.61, 35.93], [4.5, 5.81, 35.75], [4.43, 8.54, 34.61], [7.09, 6.66, 34.62], [4.49, 5.81, 33.06], [1.96, 7.6, 33.16], [7.03, 6.71, 31.67], [4.5, 8.5, 31.67], [1.94, 7.61, 30.25], [4.51, 5.81, 30.25], [4.49, 8.51, 28.84], [6.98, 6.79, 28.84], [4.59, 5.93, 27.39], [1.83, 7.74, 27.53], [7.5, 6.55, 25.98], [3.92, 8.56, 26.0], [4.5, 0.45, 35.93], [7.03, 9.39, 35.75], [6.97, 1.38, 34.61], [2.03, 10.24, 34.62], [7.02, 9.39, 33.06], [4.5, 0.44, 33.16], [1.97, 10.29, 31.67], [7.03, 1.34, 31.67], [4.51, 0.45, 30.18], [7.0, 9.4, 30.16], [7.17, 1.26, 28.92], [1.86, 10.31, 28.88], [6.78, 9.32, 27.12], [4.34, 0.31, 27.34], [1.8, 10.25, 26.14], [6.61, 1.65, 26.37]], "relaxed_positions_A": [[1.9, 3.07, 7.84], [3.8, 4.12, 7.27], [0.0, 10.74, 9.21], [1.9, 1.34, 9.32], [1.9, 2.7, 11.22], [0.0, 4.05, 11.17], [3.8, 5.37, 13.09], [1.9, 1.34, 13.09], [1.9, 2.69, 14.99], [3.8, 4.03, 14.99], [0.0, 0.0, 16.89], [1.9, 1.34, 16.89], [1.9, 2.69, 18.79], [0.0, 4.03, 18.79], [0.01, 10.71, 20.7], [1.88, 1.35, 20.69], [1.88, 2.75, 22.53], [7.57, 4.04, 22.72], [0.16, 0.19, 24.26], [2.1, 1.39, 24.46], [1.9, 8.44, 7.84], [3.8, 9.49, 7.27], [0.0, 5.37, 9.21], [1.9, 6.71, 9.32], [1.9, 8.07, 11.22], [0.0, 9.42, 11.17], [3.8, 10.74, 13.09], [1.9, 6.71, 13.09], [1.9, 8.06, 14.99], [3.8, 9.4, 14.99], [0.0, 5.37, 16.89], [1.9, 6.71, 16.89], [1.9, 8.06, 18.79], [0.0, 9.4, 18.79], [7.58, 5.35, 20.74], [1.89, 6.68, 20.68], [1.93, 7.95, 22.62], [0.06, 9.35, 22.59], [7.08, 4.16, 25.08], [2.0, 6.92, 24.66], [5.69, 3.07, 7.84], [7.59, 4.12, 7.27], [3.8, 10.74, 9.21], [5.7, 1.34, 9.32], [5.7, 2.7, 11.22], [3.8, 4.05, 11.17], [0.0, 5.37, 13.09], [5.7, 1.34, 13.09], [5.7, 2.69, 14.99], [0.0, 4.03, 14.99], [3.8, 0.0, 16.89], [5.7, 1.34, 16.89], [5.7, 2.69, 18.79], [3.8, 4.03, 18.79], [3.78, 10.75, 20.67], [5.7, 1.31, 20.63], [5.7, 2.7, 22.46], [3.82, 4.04, 22.52], [3.91, 10.6, 24.45], [5.73, 1.22, 24.26], [5.69, 8.44, 7.84], [7.59, 9.49, 7.27], [3.8, 5.37, 9.21], [5.7, 6.71, 9.32], [5.7, 8.07, 11.22], [3.8, 9.42, 11.17], [0.0, 10.74, 13.09], [5.7, 6.71, 13.09], [5.7, 8.06, 14.99], [0.0, 9.4, 14.99], [3.8, 5.37, 16.89], [5.7, 6.71, 16.89], [5.7, 8.06, 18.79], [3.8, 9.4, 18.79], [3.81, 5.41, 20.65], [5.71, 6.73, 20.73], [5.71, 8.08, 22.64], [3.79, 9.36, 22.5], [3.8, 5.36, 24.41], [5.5, 7.17, 24.78], [7.04, 4.05, 35.94], [1.98, 2.25, 35.77], [1.91, 4.99, 34.63], [4.57, 3.11, 34.64], [1.97, 2.25, 33.08], [7.04, 4.05, 33.18], [4.51, 3.15, 31.69], [1.98, 4.94, 31.69], [7.07, 4.0, 30.29], [2.03, 2.23, 30.24], [2.1, 4.84, 28.93], [4.54, 3.14, 28.84], [1.96, 2.28, 27.24], [7.19, 4.2, 27.56], [4.59, 3.55, 26.07], [1.99, 5.06, 26.25], [1.98, 7.63, 35.94], [4.51, 5.83, 35.77], [4.45, 8.57, 34.63], [7.1, 6.69, 34.64], [4.5, 5.84, 33.08], [1.97, 7.63, 33.18], [7.04, 6.73, 31.69], [4.51, 8.52, 31.69], [1.95, 7.63, 30.25], [4.53, 5.84, 30.28], [4.49, 8.58, 28.85], [7.01, 6.8, 28.88], [4.61, 5.97, 27.42], [1.83, 7.8, 27.47], [7.4, 6.57, 26.05], [4.0, 8.59, 26.02], [4.51, 0.47, 35.94], [7.04, 9.41, 35.77], [6.98, 1.41, 34.63], [2.04, 10.27, 34.64], [7.04, 9.42, 33.08], [4.51, 0.47, 33.18], [1.98, 10.31, 31.69], [7.04, 1.36, 31.69], [4.52, 0.5, 30.22], [7.01, 9.41, 30.19], [7.18, 1.25, 28.92], [1.9, 10.33, 28.86], [6.8, 9.34, 27.16], [4.37, 0.35, 27.34], [1.86, 10.24, 26.12], [6.54, 1.78, 26.38]], "largest_force_eV_per_A": 0.06}, "notes_on_the_results": {"warnings": ["The joined cell has rearranged, moving an atom of Zn in ZnS by 1.4 Å, and another search could end elsewhere.", "The crystals have begun to react or mix, and the values include that. These atoms have lost at least half of their shortest bonds to their own crystal, and are bonded to the other: 1 Zn of ZnS (from S to Pd)."]}, "run_times": ["structure search with the learned potential PET-MAD and D3 (128 atoms): 168 s on 16 vCPUs (Intel Xeon).", "r²SCAN+rVV10 potentials and edges of a bulk crystal in our DFT code (2 atoms): 4 s on 16 vCPUs (AMD EPYC).", "HSE06 band edges of a bulk crystal in our DFT code (2 atoms): 9 s on 16 vCPUs (Intel Xeon).", "r²SCAN+rVV10 relaxation of a slab in our DFT code, 7 runs (48 to 128 atoms): 41 to 284 s each on 16 vCPUs (AMD EPYC).", "r²SCAN+rVV10 single point of a slab in our DFT code, 7 runs (48 to 128 atoms): 77 to 404 s each on 16 vCPUs (AMD EPYC)."]}